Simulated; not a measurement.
{"formula": "TlBa3US6", "space_group": "R-3c", "property": "Bader charges", "method": {"name": "r²SCAN+rVV10, with Bader's analysis of the density", "program": "our DFT code", "known_error": "In our tests on over 100 crystals, our DFT code's and VASP's mean charges of an element differed by 0.01 e in the median, and by about 0.3 e at most, in perchlorates, where our DFT code's match a calculation with all the electrons."}, "notes": ["A Bader charge is not an oxidation state: in a salt it's usually smaller, and in an alloy it also counts how the atoms share the space.", "Our own script averages the atoms' charges, and gives any maximum of the density on a bond between two like atoms of a non-metal or metalloid to those atoms.", "The values leave out spin–orbit coupling.", "The remaining notes are on the crystal's structure and ground state.", "A partly filled 5f shell has several states in r²SCAN, and a calculation can end in one that is up to 0.1 eV per atom above the lowest, with another gap and another ranking of the magnetic orders.", "The ground state's moments on uranium are the spins alone, without the orbital moments that spin–orbit coupling brings. The real moments on uranium, and their order, may be quite different, or they may vanish.", "r²SCAN puts the filled 5f levels of uranium too high and the empty ones too low, so the real gap may be much wider than r²SCAN's.", "With spin–orbit coupling a gap in r²SCAN+rVV10 is usually too narrow, so it needn't be nearer the real one than the gap without.", "r²SCAN+rVV10 can choose the wrong magnetic order, or give one to a crystal that really has none."], "structure": {"cell": {"a": 12.04, "c": 15.295}, "sites": [["Tl", "6a", 0, 0, 0.25], ["Ba", "18e", 0.3656, 0, 0.25], ["U", "6b", 0, 0, 0], ["S", "36f", 0.0265, 0.191, 0.4021]], "relaxed_in": "r²SCAN+rVV10", "starting_structure": "a guess, made by putting other elements into another crystal's structure, and relaxing or resizing it with learned potentials"}, "values": {"mean_charges_e": {"Tl": 0.54, "Ba": 1.5, "U": 2.14, "S": -1.2}, "mean_basin_volumes_Å3": {"Tl": 32.4, "Ba": 27.3, "U": 17.8, "S": 31.3}}, "ground_state": {"method": "r²SCAN+rVV10", "program": "our DFT code", "energy_above_hull_meV_per_atom": 0, "magnetic_order": "antiferromagnetic"}, "notes_on_the_results": {"notes": ["The remaining notes are on the crystal's structure and ground state.", "The spins lie 7.4 Å or more apart and hardly couple, so they would be paramagnetic at all but the lowest temperatures."]}, "run_times": {"this_property": ["Our DFT code, r²SCAN+rVV10 single point with Bader charges (22 atoms, 54 k-points, spin-polarised): 49 s on 16 vCPUs (Intel Xeon)."]}}